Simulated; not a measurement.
{"title": "Diffusion of Al through Ni₂Si, as an interstitial", "series": ["Al in silicides, between the sites", "Guests in Ni₂Si, between the sites"], "method": "Plane-wave PAW DFT in our DFT code, in a neutral periodic cell of the ideal crystal, of fixed size, at 0 K, with no zero-point energy or spin–orbit coupling. The learned potential PET-OMat-S 1.0 proposed starting structures, and gives none of the values. r²SCAN relaxed them with quicker settings: a 2×2×2 k-mesh, a smearing of 0.2 eV, coarser grids, larger cores for a host's late metals, and plane waves that fade out around 390 eV. r²SCAN's energies are single points at those structures, on a 7×7×6 mesh (interpolated from a coarser one) with that cutoff at 510 eV and a search for lower electronic and magnetic states, and are extrapolated from a smearing of 0.1 eV to none. PBEsol, RPBE and optB86b-vdW gave single points on the coarse mesh, with spin only where r²SCAN has moments and with those structures stretched to each one's own lattice, and take r²SCAN's correction for the mesh.", "search": "The potential found 39 forms and tried 167 paths between them. r²SCAN then made 36 relaxations, screened the saddles that could matter by single points, and made 28 climbing-image elastic bands, from bent starts. No saddle's vibrations were calculated. The search lets the guest push out a host atom that stays near, but adds no other defect to the ideal crystal. This is diffusion through the perfect lattice, while in a real film grain boundaries are often much faster.", "definitions": "The migration barrier is the highest saddle of the lowest path found on which the guest can travel without end, over the defect's lowest form. The highest saddle over the guest's own element is the solution energy plus the barrier. The guest comes from face-centred cubic Al. A relaxation volume is by how much the defect would swell the crystal at a fixed shape (which the bulk modulus also assumes), and directions are on the conventional cell's three axes.", "known_errors": "Interstitials' barriers in compounds haven't been checked against measurements. In tests, a final mesh 1.6 times as dense moved 9 barriers by 0.01 eV on average (0.4% of their size, and 0.03 eV at most), and 21 vacancies' formation energies by 0.03 eV on average (1.4% of their size, and 0.13 eV at most). Cells of twice the size moved 14 barriers by 0.09 eV on average (3.0% of their size, and 0.39 eV at most), and 12 vacancies' formation energies by 0.07 eV on average (2.3% of their size, and 0.29 eV at most). VASP in our DFT code's place moved 7 barriers by 0.01 eV on average (0.3% of their size, and 0.02 eV at most), and 4 vacancies' formation energies by 0.01 eV on average (0.3% of their size, and 0.02 eV at most). The search can miss a lower path or form. Of 53 routes that a test searched again, twice as hard and with other potentials, 4 ended with a saddle or a resting form over 0.1 eV lower, and 2 with one that much higher, by up to 23% of the barrier. ", "host": {"name": "Ni₂Si", "structure": "Co₂Si type", "space_group": "Pnma (62)", "r²SCAN lattice constants, Å": [4.93, 3.698, 7.01], "r²SCAN bulk modulus, GPa": 219, "supercell": "96 sites, at least 10.19 Å from their images", "formation energy, eV per atom": {"r²SCAN": -0.53, "PBEsol": -0.62, "RPBE": -0.51, "optB86b-vdW": -0.54}, "r²SCAN mean Bader charges, e": {"Ni": -0.28, "Si": 0.56}, "r²SCAN chemical potentials, in eV from the pure elements'": {"Ni-rich": {"Ni": 0.0, "Si": -1.58}, "Si-rich": {"Ni": -0.79, "Si": 0.0}}}, "values": {"migration barrier, eV": {"r²SCAN": 1.23, "PBEsol": 1.31, "RPBE": 1.06, "optB86b-vdW": 1.11}, "solution energy, eV": {"r²SCAN": 3.03, "PBEsol": 3.06, "RPBE": 2.72, "optB86b-vdW": 2.89}, "highest saddle over the guest's own element, eV": {"r²SCAN": 4.26, "PBEsol": 4.37, "RPBE": 3.78, "optB86b-vdW": 3.99}, "directions": "That barrier is for travel along [0 1 0] or any equivalent.", "migration barrier within the (1 0 0) plane or any equivalent, eV": {"r²SCAN": 1.47, "PBEsol": 1.55, "RPBE": 1.23, "optB86b-vdW": 1.31}, "migration barrier in all three dimensions, eV": {"r²SCAN": 1.66, "PBEsol": 1.68, "RPBE": 1.4, "optB86b-vdW": 1.45}, "agreement": "r²SCAN, PBEsol, RPBE and optB86b-vdW put the migration barrier from 1.06 to 1.31 eV, a spread of 20% of r²SCAN's value."}, "rates": {"about": "Each is log₁₀ of a rate in s⁻¹, as ν exp(−E/kT) with that functional's energy. ν is 3.1 THz, the frequency in a sine-shaped well of the limiting hop's r²SCAN height, length and mass. That leaves out the entropy and the number of equivalent hops, which can add two or more decades, and an error of 0.1 eV is 0.75 decades at 400 °C.", "one interstitial's passages over the highest saddle": {"100 °C": {"r²SCAN": -4.2, "PBEsol": -5.2, "RPBE": -1.8, "optB86b-vdW": -2.4}, "400 °C": {"r²SCAN": 3.3, "PBEsol": 2.7, "RPBE": 4.6, "optB86b-vdW": 4.2}, "800 °C": {"r²SCAN": 6.7, "PBEsol": 6.3, "RPBE": 7.5, "optB86b-vdW": 7.3}}}, "the lowest form, in r²SCAN": {"form": "The guest is on a site of Si, 0.02 Å from its centre. Empty or shared site: Ni (3.3 Å from the guest). An atom of Si (2.6 Å from the guest) lies off the sites, 2.05 Å from an atom of Ni. An atom of Ni (4.3 Å from the guest) lies off the sites, 2.05 Å from an atom of Si.", "guest's nearest atoms' distances, Å": {"Ni": [2.34, 2.37, 2.37, 2.39, 2.39, 2.52, 2.57, 2.58, 2.58, 2.61], "Si": [2.61]}, "guest's Bader charge, e": 2.1, "guest's Bader volume, Å³": 4.7, "guest's moment, μB": 0.0, "relaxation volume, Å³": 19.9, "atoms around the guest (x y z from it, Å)": "Ni -0.18 0.00 2.34; Ni -1.25 -1.90 0.67; Ni -1.25 1.90 0.67; Ni 0.58 1.94 -1.27; Ni 0.58 -1.94 -1.27; Ni -0.73 0.00 -2.42; Ni 2.56 0.00 -0.17; Ni 1.23 -1.90 1.24; Ni 1.23 1.90 1.24; Ni -2.58 0.00 -0.39; Si 1.58 0.00 -2.08; Si 2.29 0.00 2.02; Si -2.43 0.00 1.88; Si -1.97 -1.83 -1.60; Si -1.97 1.83 -1.60"}, "the highest saddle, in r²SCAN": {"on a hop in which": "an atom of Si moves 2.51 Å, the guest moves 2.24 Å, an atom of Ni moves 1.59 Å and an atom of Ni moves 1.36 Å", "guest's nearest atoms' distances, Å": {"Ni": [2.16, 2.17, 2.19, 2.54, 2.66, 2.67], "Si": [2.33, 2.49, 2.54]}, "guest's Bader charge, e": 2.18, "guest's Bader volume, Å³": 4.2, "guest's moment, μB": 0.0, "relaxation volume, Å³": 22.9, "atoms around the guest (x y z from it, Å)": "Ni -1.71 -1.24 0.43; Ni 0.85 1.22 1.57; Ni -0.07 1.32 -1.74; Si 1.88 -1.37 0.01; Si -1.30 -0.87 -1.94; Ni 2.33 0.86 -0.53; Si -1.71 0.83 1.68; Ni 1.28 -0.83 -2.18; Ni -2.45 0.84 -0.64; Ni -1.05 2.66 0.44; Ni -0.49 -0.91 2.74; Ni -0.09 -2.71 -1.21; Ni 0.47 -2.74 1.19; Si 1.20 2.79 -0.06; Ni 2.00 -0.95 2.27"}, "path": {"about": "Energies here are r²SCAN's with the quicker settings, over form A, which is the lowest with the final ones. These hops can be repeated without end, and each round advances the guest by 3.7 Å along [0 1 0] on average.", "forms": {"A": {"energy, eV": 0.0, "form": "The guest is on a site of Si, 0.02 Å from its centre. Empty or shared site: Ni (3.3 Å from the guest). An atom of Si (2.6 Å from the guest) lies off the sites, 2.05 Å from an atom of Ni. An atom of Ni (4.3 Å from the guest) lies off the sites, 2.05 Å from an atom of Si."}, "B": {"energy, eV": 0.12, "form": "The guest is on a site of Ni, 0.54 Å from its centre. Empty or shared site: Ni (3.1 Å from the guest). An atom of Ni (2.1 Å from the guest) lies off the sites, 2.07 Å from an atom of Si. An atom of Ni (3.8 Å from the guest) lies off the sites, 2.09 Å from an atom of Si."}, "C": {"energy, eV": 0.29, "form": "The guest is on a site of Si, 0.12 Å from its centre. An atom of Si (2.7 Å from the guest) stands on a site of Ni. An atom of Ni (2.3 Å from the guest) lies off the sites, 2.04 Å from an atom of Si."}, "D": {"energy, eV": 0.74, "form": "The guest is on a site of Si, 0.18 Å from its centre. Empty or shared site: Si (3.3 Å from the guest). An atom of Si (2.4 Å from the guest) lies off the sites, 2.14 Å from an atom of Ni. An atom of Si (4.6 Å from the guest) lies off the sites, 2.05 Å from an atom of Ni."}}, "hops": [{"from": "B", "to": "C", "in which": "an atom of Si moves 2.51 Å, the guest moves 2.24 Å, an atom of Ni moves 1.59 Å and an atom of Ni moves 1.36 Å", "top, eV": 1.24}, {"from": "C", "to": "D", "in which": "an atom of Si moves 1.91 Å, an atom of Ni moves 1.29 Å and an atom of Si moves 1.2 Å", "top, eV": 1.11}, {"from": "D", "to": "C", "in which": "an atom of Si moves 1.91 Å, an atom of Ni moves 1.29 Å and an atom of Si moves 1.2 Å", "top, eV": 1.11}, {"from": "C", "to": "B", "in which": "an atom of Si moves 2.51 Å, the guest moves 2.24 Å, an atom of Ni moves 1.59 Å and an atom of Ni moves 1.36 Å", "top, eV": 1.24}]}, "run_times": ["r²SCAN relaxation of the perfect supercell, in our DFT code (96 atoms): 31 s on 16 vCPUs (AMD EPYC).", "r²SCAN single points at the full cutoff, on the fine mesh with a search for lower electronic states, and on the coarse mesh, in our DFT code, 8 runs (96 to 97 atoms): 29 to 32 s each on one H100.", "single points in PBEsol, RPBE, optB86b-vdW, in our DFT code, 2 runs (96 to 97 atoms): 16 to 32 s each on one H100.", "relaxations of a reference crystal or molecule in each functional, in our DFT code, 8 runs (1 to 12 atoms): 6 to 52 s each on 8 vCPUs (AMD EPYC, Intel Xeon).", "a search for forms and paths with the learned potential PET-OMat-S 1.0, which only proposes structures (97 atoms): 1,559 s on 8 vCPUs (AMD EPYC).", "a stretch of the search for the lowest path, which is many r²SCAN relaxations and elastic bands, in our DFT code (97 atoms): 512 s on one H100."]}